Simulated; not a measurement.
{"formula": "Fr2PdF5", "space_group": "P4/mmm", "property": "relaxed structure and formation energy", "method": {"name": "r²SCAN", "program": "dft", "known_error": "On oxides and halides in our tests, it missed measured formation enthalpies by 0.07 eV per atom and volumes by 1% on average."}, "notes": ["A learned potential took the relaxation's first steps, and DFT finished it. No distortion of lower symmetry was looked for, except any that an order of spins or orbitals brings, so the crystal may be unstable against one.", "The hull is built from a list of measured and predicted phases of these elements, in the same method. Most of those were relaxed by a learned potential and then loosely by DFT, which in a few left the potential's cell as it was.", "A label such as F1 counts that element's sites, in the structure's order.", "Our list of phases has no other structure of this formula, so none was compared.", "Nearly all the compounds of Fr from which the hull is built are copies of like elements' compounds, so a missing competing phase is likelier than usual.", "Francium has no stable isotope, so this crystal is radioactive.", "Its gap is called direct or indirect in the zone of the magnetic cell, which is twice as large as the crystal's primitive cell and folds its bands.", "r²SCAN can choose the wrong magnetic order, or give one to a crystal that really has none."], "caution": "Some of these results are doubtful; see the notes after them.", "structure": {"cell": {"a": 6.559, "c": 4.345}, "sites": [["Fr", "2e", 0, 0.5, 0.5], ["Pd", "1a", 0, 0, 0], ["F", "1b", 0, 0, 0.5], ["F", "4j", 0.2116, 0.2116, 0]], "relaxed_in": "r²SCAN", "before_relaxation": {"source": "a guess, made by putting other elements into another crystal's structure, with its cell estimated from like compounds, by learned potentials and a fit to DFT's volumes", "space_group": "P4/mmm", "cell": {"a": 6.57, "c": 4.33}, "sites": [["Fr", "2e", 0, 0.5, 0.5], ["Pd", "1a", 0, 0, 0], ["F", "1b", 0, 0, 0.5], ["F", "4j", 0.2153, 0.2153, 0]]}}, "values": {"formation_energy_eV_per_atom": -2.332, "energy_above_hull_meV_per_atom": 0, "band_gap_eV": 1.21, "gap_is_direct": false, "least_direct_gap_eV": 1.23, "density_g_per_cm3": 5.75, "volume_Å3_per_atom": 23.37, "magnetic_order": "antiferromagnetic", "kind_of_order_is_decided_in_this_method": true, "net_moment_μB_per_formula_unit": 0.0, "dimensions_of_bonding": 3, "is_polar": false, "nearest_neighbours_Å": {"Pd–F": 1.96, "Fr–F": 3.2}, "neighbours": {"Fr": "10 F (8 at 3.20 and 2 at 3.28 Å)", "Pd": "6 F (4 at 1.96 and 2 at 2.17 Å)", "F1": "2 Pd at 2.17 Å (180° apart) and 4 Fr at 3.28 Å", "F2": "1 Pd at 1.96 Å and 4 Fr at 3.20 Å"}, "shortest_distances_of_other_pairs_Å": {"Fr–Pd": 3.93}, "lowest_mixture_of_other_formulas": [{"formula": "Fr2PdF6", "space_group": "Fm-3m", "share_of_atoms": 0.562, "formation_energy_eV_per_atom": -2.32, "structure_is_by_analogy": true}, {"formula": "Fr2PdF4", "space_group": "P4/mmm", "share_of_atoms": 0.438, "formation_energy_eV_per_atom": -2.331, "structure_is_by_analogy": true}], "energy_above_that_mixture_meV_per_atom": -8}, "notes_on_the_results": {"notes": ["Through its 6 F, Pd shares corners with 2 Pd (Pd–F–Pd 180°). That count leaves out Fr.", "The formation energy is relative to bcc Fr (a calculated form, as the solid has never been made), fcc Pd (ferromagnetic in r²SCAN, unlike the real metal; the moments lower that metal by about 10 meV per Pd atom) and F₂ molecules.", "The relaxed crystal is itself among the listed phases, one built by analogy with a form of Cs₂PdF₅.", "Its bands and formation energy have no values with spin–orbit coupling, since the further runs for that didn't find the crystal's gap again, even without the coupling. In r²SCAN their gaps are 1.12 eV with it and 1.15 eV without it, on their own k-mesh.", "Without a U, the gap in r²SCAN of a compound with moments on an open d shell can be several times too narrow."]}, "run_times": {"relaxation_and_ground_state": ["The learned potential PET-MAD, first guess at the structure, which DFT may not use (8 atoms): 15 s on 4 vCPUs (Intel Xeon).", "r²SCAN single point, 13 runs: from 6 s (8 atoms, 48 k-points, spin-polarised) to 3.2 min (8 atoms, 504 k-points, spin-polarised) on 4 vCPUs, summing to 7.2 min.", "r²SCAN single point, 2 runs (16 atoms, 96 k-points, spin-polarised): 26 to 58 s each on 16 vCPUs (Intel Xeon).", "r²SCAN relaxation, 5 runs (spin-polarised): from 36 s (8 atoms, 216 k-points, 6 steps) to 4.4 min (16 atoms, 96 k-points, 4 steps) on 16 vCPUs, summing to 7.1 min.", "r²SCAN relaxation (8 atoms, 192 k-points, 4 steps): 19 s on 4 vCPUs (AMD EPYC).", "r²SCAN single point with band energies, 2 runs (16 atoms, 96 k-points, spin-polarised): 36 s (bands at 26 k-points) and 42 s (bands at 53 k-points) on 16 vCPUs.", "r²SCAN single point with band energies (16 atoms, 3×3×3 k-mesh, bands at 12 k-points, spin-polarised): 26 s on 4 vCPUs (AMD EPYC).", "r²SCAN+SOC single point with band energies (16 atoms, 3×3×3 k-mesh, bands at 12 k-points): 61 s on 16 vCPUs (AMD EPYC).", "Together these used 3.4 vCPU-hours."]}}